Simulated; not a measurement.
{"property": "segregation of a dopant, solute or vacancy to a planar fault", "host": "InN", "host_structure": "wurtzite", "fault": "I2 stacking fault on (0 0 0 1)", "guest": "a vacancy of N, at a charge of +1", "series": ["Guests on sites of N at the I2 stacking fault on (0 0 0 1) in wurtzite InN"], "definition": "A segregation energy is that of the cell with the guest at a site, less that with it at the reference, 11.1 Å from the fault's middle. A negative one means that the fault binds the guest. The cell has a uniform background of opposite charge, and no free carriers. The record is for this charge alone, which needn't be the stable one. The fault is polar: in r²SCAN an electron's potential energy steps by −0.19 eV across it, as the height rises towards the cation face. So a positive guest lies 0.190 eV higher anywhere above the fault, until free carriers screen the step. Its energies are shifted to count from the crystal on the other side, with the repeated cell's own field taken out. Every method takes r²SCAN's step, so they agree more than they otherwise would.", "method": "r²SCAN, with plane waves and PAW, in a fixed periodic cell of 192 sites, in which the faults lie 23 Å apart and the guest 12.3 Å from its images. The learned potential PET-MAD, which knows no charge, relaxed 18 starts, with the guest or its neighbours pushed off each site. r²SCAN relaxed every atom, from each ideal site, shaken and without symmetry. The plane waves faded out smoothly about a cutoff of 510 eV, with Gaussian smearing of 0.01 eV, and energies are taken to zero width. The k-mesh was 2×2×1, shifted off Γ. The DFT code's search for lower electronic states ran on each final structure, and included magnetic ones. HSE06 and PBEsol repeated the main sites as single points on r²SCAN's structures, at 480 and 480 eV. The structures were scaled by 0.998 for PBEsol, which brings the pure host to that functional's own volume. There is no spin–orbit coupling, and no vibration or temperature. Neighbours are listed out to 2.64 Å, or to 1.22 times the nearest one's distance if that is more.", "known_errors": "No segregation energy has been checked against a measurement. Wider or longer cells moved ten guests' energies by 0.003 eV (3%) on average, and at most by 0.019. A search with about three times the starts, and harder shakes, changed one of 32 cases drawn at random by over 0.01 eV: an interstitial H, by 0.08. None of those guests had a lone pair.", "segregation_energy_on_the_site_nearest_the_fault's_middle_eV": {"r2SCAN": 0.049, "HSE06": 0.036, "PBEsol": 0.061}, "agreement": "The methods agree on the sign. They span 0.025, or 51% of their mean size.", "lowest_site_near_the_fault": {"height_ang": -3.22, "segregation_energy_eV": {"r2SCAN": 0.005, "HSE06": -0.007, "PBEsol": 0.014}}, "sites": [{"height_ang": -0.35, "segregation_energy_eV": {"r2SCAN": 0.049, "HSE06": 0.036, "PBEsol": 0.061}, "r2SCAN": {"without_the_guest": {"stacking": "cubic", "neighbours_ang": "3 In at 2.166, 1 In at 2.174", "bader_charge_e": -1.53}, "neighbours_ang": "3 In at 2.154, 1 In at 2.207", "gap_on_a_mesh_that_misses_the_band_edges_eV": 1.12}}, {"height_ang": 2.52, "segregation_energy_eV": {"r2SCAN": 0.137, "HSE06": 0.138, "PBEsol": 0.139}, "r2SCAN": {"without_the_guest": {"stacking": "cubic", "neighbours_ang": "3 In at 2.164, 1 In at 2.174", "bader_charge_e": -1.54}, "neighbours_ang": "3 In at 2.148, 1 In at 2.196", "gap_on_a_mesh_that_misses_the_band_edges_eV": 1.12}}, {"height_ang": -3.22, "segregation_energy_eV": {"r2SCAN": 0.005, "HSE06": -0.007, "PBEsol": 0.014}, "r2SCAN": {"without_the_guest": {"stacking": "hexagonal", "neighbours_ang": "4 In at 2.165", "bader_charge_e": -1.54}, "neighbours_ang": "3 In at 2.152, 1 In at 2.170", "gap_on_a_mesh_that_misses_the_band_edges_eV": 1.12}}, {"height_ang": 5.39, "segregation_energy_eV": {"r2SCAN": 0.189}, "r2SCAN": {"without_the_guest": {"stacking": "hexagonal", "neighbours_ang": "3 In at 2.162, 1 In at 2.168", "bader_charge_e": -1.55}, "neighbours_ang": "3 In at 2.146, 1 In at 2.160", "gap_on_a_mesh_that_misses_the_band_edges_eV": 1.08}}, {"height_ang": -8.95, "segregation_energy_eV": {"r2SCAN": -0.001}, "r2SCAN": {"without_the_guest": {"stacking": "hexagonal", "neighbours_ang": "3 In at 2.163, 1 In at 2.168", "bader_charge_e": -1.55}, "neighbours_ang": "3 In at 2.145, 1 In at 2.169", "gap_on_a_mesh_that_misses_the_band_edges_eV": 1.11}}, {"height_ang": 11.12, "role": "the reference", "stands_at_eV": 0.19, "r2SCAN": {"without_the_guest": {"stacking": "hexagonal", "neighbours_ang": "3 In at 2.163, 1 In at 2.168", "bader_charge_e": -1.55}, "neighbours_ang": "3 In at 2.146, 1 In at 2.168", "gap_on_a_mesh_that_misses_the_band_edges_eV": 1.08}}], "clean_fault_r2SCAN": {"energy_mJ_per_m2": 83.4, "expansion_along_the_normal_ang": 0.038, "volume_for_each_site_ang3": 15.62}, "perfect_crystal_r2SCAN": {"space_group": "P6_3mc (186)", "unstrained_cell_to_which_the_indices_refer": {"a_ang": 3.548, "b_ang": 3.548, "c_ang": 5.722, "alpha": 90.0, "beta": 90.0, "gamma": 120.0}, "bulk_modulus_at_fixed_shape_and_sites_GPa": 140, "unstrained_gap_eV": 0.08}, "structures_r2SCAN": {"about": "The atoms are those nearest the guest, in Å from it, with z along the fault's normal.", "cell_ang": [[10.643, -6.145, 0.0], [0.0, 12.289, 0.0], [-1.774, -1.024, 22.926]], "at_a_height_of_-0.35_ang": ["In -1.764 1.018 0.699", "In 1.766 1.019 0.699", "In 0.001 -2.039 0.700", "In 0.002 0.000 -2.207", "N 1.761 1.017 2.854", "N -1.762 1.017 2.854", "N 0.000 -2.034 2.854", "N -1.765 -1.020 -2.856", "N 0.002 2.040 -2.857", "N 1.768 -1.020 -2.857", "N -3.525 -0.001 -0.005", "N -1.761 3.053 -0.005", "N 1.763 3.054 -0.006", "N -1.763 -3.053 -0.005", "N 1.764 -3.053 -0.005", "N 3.527 -0.001 -0.006"], "at_the_reference": ["In 1.760 -1.015 0.686", "In -1.761 -1.016 0.686", "In 0.001 2.035 0.686", "In 0.001 0.001 -2.168", "N -1.760 -1.016 2.838", "N 1.760 -1.016 2.837", "N 0.000 2.033 2.838", "N -1.763 -1.017 -2.841", "N 1.764 -1.017 -2.842", "N 0.000 2.037 -2.841", "N -1.761 -3.052 -0.005", "N 1.762 -3.051 -0.005", "N -3.524 0.002 -0.005", "N 3.525 0.002 -0.005", "N -1.763 3.053 -0.005", "N 1.764 3.053 -0.005", "In 0.000 0.000 3.583"]}, "run_times": ["r²SCAN relaxation of the perfect crystal, in the DFT code (4 atoms): 14 s on 8 vCPUs (AMD EPYC).", "r²SCAN relaxation of a fault, with single points of it and of the perfect crystal, in the DFT code, 2 runs (16 to 36 atoms): 78 to 188 s each on 16 vCPUs (AMD EPYC).", "a search of a guest's sites and forms on the learned potential PET-MAD (192 atoms): 66 s on 16 vCPUs (AMD EPYC).", "r²SCAN runs of the wide cell without a guest, in the DFT code, 2 runs (192 atoms): 58 to 160 s each on 16 vCPUs (AMD EPYC, Intel Xeon).", "r²SCAN relaxation and single point of a guest at one site, in the DFT code, 6 runs (191 atoms): 317 to 1,517 s each on 16 vCPUs (AMD EPYC, Intel Xeon).", "HSE06 single points on r²SCAN's structures, in the DFT code (191 atoms): 93 s on one H100.", "PBEsol search for the perfect crystal's volume, in the DFT code (4 atoms): 5 s on 8 vCPUs (AMD EPYC).", "PBEsol single points on r²SCAN's structures, in the DFT code, 4 runs (191 atoms): 253 to 549 s each on 16 vCPUs (AMD EPYC, Intel Xeon)."]}